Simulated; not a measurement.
{"material": "Cmcm BaPd(010) on R-3c ScBO₃(10-14)", "family": "metals on semiconductors and insulators", "design": {"substrate": "ScBO3", "film": "BaPd", "fit": 1}, "method": "One abrupt interface between two stoichiometric slabs in vacuum, at 0 K, with the film strained to the substrate. Indices are on the axes of each space group's standard setting. Each crystal was relaxed beforehand in r²SCAN+rVV10 in VASP. The learned potential PET-MAD ranked its faces and endings, and with D3 chose the arrangement, and but for magnetic metals and some other magnets set the film's thinning and inner displacements and each slab's far face, which DFT holds as they are. r²SCAN+rVV10 in our DFT code (PAW, 480 eV, dipole correction) relaxed up to 6 Å on each side of the interface, and the same atoms of each slab alone, for up to three pairs of endings. The values are those of the pair with the highest work of separation less the cost of its two cuts, which is the potential's less what the bare slabs gain in DFT. Band edges are those of the unstrained bulk crystals in HSE06, plus any spin–orbit shift from r²SCAN in VASP, lined up by the atoms' potentials in each slab's middle, and followed to the interface along any field there.", "check_against_measurements": {"summary": "The barriers were compared with published measurements on 249 pairs, whatever face was measured and with a pair's two barriers related by its measured gap, and were 0.45 eV off for electrons and 0.53 for holes (root mean square), with the largest misses on wide gaps. Their differences between two substrates under one metal beat predicting none, though for electrons only narrowly without the gaps of over 5 eV, but those between two metals on one substrate didn't: they were 0.44 eV off against 0.38, though 70% of those measured at 0.2 eV or more had the right sign. The works were compared with those of 62 pairs, mostly from liquid drops on ceramics or glass and then raised by 28% (the median by which the solid metals' calculated surface energies exceed their liquids' measured surface tensions), and were 0.76 J/m² too high on average, most of all on nitrides, SiC and diamond, and their differences were worse than predicting none (1.04 against 0.54 J/m²). The dipole is unchecked. Where two metals' barriers were calculated to differ by 0.65 eV or more, the measured difference was typically a third of that, so a ranking of metals is the calculation's, and may not hold in real contacts. The 25 electron barriers that were calculated at 0.6 eV or less, with 1.5 eV or more for holes, were 0.5 eV too low on average. About a fifth of the library was added after this comparison: most of its magnets, ordered alloys and semimetals, every crystal of over 24 atoms, and those with Pr, Nd or a noble gas. Eleven electron barriers with those metals, seven of them Cr's, were then 0.77 eV off, or 0.43 without Cr on BN, which was 2.2 eV too low. Three more were stopped unfinished.", "properties": {"electron barrier": {"bar": "missed, with an error in a change of substrate of 0.63 eV, against a bar of 0.40 and 1.31 for predicting no change", "least_change_taken_as_resolved": "0.65 eV"}, "hole barrier": {"bar": "missed, with an error in a change of substrate of 0.80 eV, against a bar of 0.40 and 1.71 for predicting no change", "least_change_taken_as_resolved": "0.8 eV"}}, "failed": {"a barrier's change between two metals on one substrate": "an error of 0.44 eV, against a bar of 0.40 and 0.38 for predicting no change", "work of separation": "an error in a change of 1.04 J/m², against a bar of 0.45 and 0.54 for predicting no change"}}, "known_limit": "Against measurements of liquid metals on crystals with a gap, this method's works of separation did worse than predicting no change. They are those of ideal, clean faces, and can be many times the measured ones, above all on diamond, SiC and nitrides. Our DFT code often warns that a k-mesh, which is shifted off Γ, lacks the crystal's symmetry. For 107 bulk crystals with that warning, the HSE06 gaps were within 0.1 eV of VASP's. Its effect on the slabs is untested.", "warnings": ["Nothing tests how far the two crystals would react in time, or whether this interface could be grown. Other faces, endings or oxygen contents can give very different values."], "caution": "Some of these results are doubtful; see the notes after them.", "substrate": {"formula": "ScBO3", "space_group": "R-3c", "lattice_lengths_A": [4.764, 4.764, 15.254], "face": "(10-14)", "cells_in_the_ending": 1, "outer_planes_before_relaxing": "O₂, Sc₂B₂O₂ at 0.8 Å, O₂ at 1.6 Å, O₂ at 2.8 Å", "on_the_relaxed_bare_face": "each element's outermost atom lies at a depth of 0.0 Å for O, 0.7 Å for B and 0.8 Å for Sc", "hse06_gap_eV": 6.32, "r2scan_rvv10_gap_without_spin_orbit_coupling_eV": 4.82, "spin_orbit_coupling_included": false, "bare_ionisation_energy_eV": 8.4, "bare_electron_affinity_eV": 2.09}, "film": {"formula": "BaPd", "space_group": "Cmcm", "lattice_lengths_A": [4.395, 11.812, 4.611], "face": "(010)", "cells_in_the_ending": 1, "outer_planes_before_relaxing": "Ba, Pd at 0.8 Å, Pd at 2.5 Å", "on_the_relaxed_bare_face": "each element's outermost atom lies at a depth of 0.0 Å for Ba and 1.0 Å for Pd", "note": "The lattice lengths are the unstrained crystal's, and the bare levels the strained film's.", "bare_work_function_eV": 2.17}, "fit": "5 cells of BaPd(010) on 3 of ScBO₃(10-14), with [001] along [1-210], in 107.1 Å² and 250 atoms; the film is strained by +3.3% and +2.3% in the plane and −4.0% along its normal", "values": {"electron_barrier_eV": 0.88, "hole_barrier_eV": 5.44, "work_of_separation_J_per_m2": 0.73, "shortest_distance_across_A": 2.61, "interface_dipole_eV": -0.79}, "standard_errors": {}, "definitions": {"electron_barrier_eV": "The substrate's conduction edge less the Fermi level.", "hole_barrier_eV": "The Fermi level less the substrate's valence edge.", "work_of_separation_J_per_m2": "The energy to part the interface into two relaxed slabs, with the film still strained.", "shortest_distance_across_A": "The shortest distance between an atom of the substrate and one of the film.", "interface_dipole_eV": "How far joining raises the film's levels against the substrate's, from where a common vacuum level puts them."}, "search": ["the learned potential PET-MAD, with D3's dispersion, relaxed 32 placings, and has a work of separation of 0.98 J/m² for this one", "ScBO₃ ends, before relaxing and in one cell of its face, in O₂, Sc₂B₂O₂ at 0.8 Å, O₂ at 1.6 Å, O₂ at 2.8 Å", "BaPd ends, before relaxing and in one cell of its face, in Ba, Pd at 0.8 Å, Pd at 2.5 Å"], "other_endings": [], "bonding": "shortest distance across 2.61 Å (Ba–O, the film's atom first); contacts within 1.17 times their covalent radii and 0.7 Å of both atoms' shortest: Ba–O 7.5 per nm² at 2.61–3.21 Å, Ba–B 3.7 per nm² at 3.07–3.31 Å", "structure": {"cell_A": [[4.764, 0.0, 0.0], [0.0, 22.473, 0.0], [0.0, 0.0, 43.2]], "symbols": "O O Sc Sc B B O O O O O O Sc Sc B B O O O O O O Sc Sc B B O O O O O O Sc Sc B B O O O O O O Sc Sc B B O O O O O O Sc Sc B B O O O O O O Sc Sc B B O O O O O O Sc Sc B B O O O O O O Sc Sc B B O O O O O O Sc Sc B B O O O O O O Sc Sc B B O O O O O O Sc Sc B B O O O O O O Sc Sc B B O O O O O O Sc Sc B B O O O O O O Sc Sc B B O O O O O O Sc Sc B B O O O O O O Sc Sc B B O O O O O O Sc Sc B B O O O O O O Sc Sc B B O O O O O O Sc Sc B B O O O O O O Sc Sc B B O O O O Ba Pd Pd Ba Ba Pd Pd Ba Ba Pd Pd Ba Ba Pd Pd Ba Ba Pd Pd Ba Ba Pd Pd Ba Ba Pd Pd Ba Ba Pd Pd Ba Ba Pd Pd Ba Ba Pd Pd Ba", "substrate_atoms": 210, "positions_from_the_learned_potential_A": [[1.57, 5.29, 6.78], [3.19, 1.55, 6.78], [4.68, 0.56, 7.62], [0.08, 4.3, 7.62], [2.42, 2.4, 7.48], [2.34, 6.15, 7.48], [1.03, 2.39, 7.42], [3.73, 6.14, 7.42], [3.04, 3.33, 8.33], [1.72, 7.08, 8.33], [4.08, 0.82, 9.55], [0.68, 4.57, 9.55], [2.41, 3.57, 10.31], [2.35, 7.32, 10.31], [4.75, 5.46, 10.35], [0.01, 1.71, 10.35], [3.38, 5.46, 10.32], [1.38, 1.71, 10.33], [0.68, 6.33, 11.14], [4.08, 2.58, 11.14], [1.69, 3.86, 12.31], [3.07, 0.11, 12.31], [0.0, 6.61, 13.12], [0.0, 2.86, 13.12], [2.38, 0.99, 13.12], [2.38, 4.74, 13.12], [1.0, 0.99, 13.12], [3.76, 4.74, 13.12], [3.07, 1.87, 13.93], [1.69, 5.61, 13.93], [4.07, 6.89, 15.11], [0.69, 3.14, 15.11], [2.38, 2.15, 15.92], [2.38, 5.89, 15.92], [0.0, 4.02, 15.92], [0.0, 0.27, 15.92], [3.38, 4.02, 15.92], [1.38, 0.27, 15.92], [0.69, 4.9, 16.74], [4.07, 1.15, 16.74], [1.69, 2.43, 17.91], [3.07, 6.17, 17.91], [0.0, 5.18, 18.73], [0.0, 1.43, 18.73], [2.38, 7.05, 18.73], [2.38, 3.3, 18.73], [1.0, 7.05, 18.73], [3.76, 3.3, 18.73], [3.07, 0.44, 19.54], [1.69, 4.18, 19.54], [4.09, 5.46, 20.73], [0.67, 1.7, 20.73], [2.35, 0.75, 21.44], [2.42, 4.51, 21.44], [4.75, 2.6, 21.48], [0.02, 6.34, 21.51], [3.39, 2.6, 21.57], [1.38, 6.34, 21.57], [0.71, 3.51, 22.24], [4.07, 7.23, 22.3], [1.69, 1.08, 23.55], [3.08, 4.78, 23.54], [0.08, 3.74, 24.09], [4.7, 0.07, 24.1], [2.42, 5.67, 24.4], [2.35, 1.98, 24.39], [1.03, 5.62, 24.48], [3.75, 1.95, 24.46], [3.13, 6.53, 25.17], [1.64, 2.88, 25.13], [1.57, 12.78, 6.78], [3.19, 9.04, 6.78], [4.68, 8.05, 7.62], [0.08, 11.79, 7.62], [2.42, 9.89, 7.48], [2.34, 13.64, 7.48], [1.03, 9.88, 7.42], [3.73, 13.63, 7.42], [3.04, 10.82, 8.33], [1.72, 14.57, 8.33], [4.08, 8.31, 9.55], [0.68, 12.06, 9.55], [2.41, 11.06, 10.31], [2.35, 14.81, 10.31], [4.75, 12.95, 10.35], [0.01, 9.2, 10.35], [3.38, 12.95, 10.32], [1.38, 9.21, 10.33], [0.68, 13.82, 11.14], [4.08, 10.08, 11.14], [1.69, 11.35, 12.31], [3.07, 7.6, 12.31], [0.0, 14.1, 13.12], [0.0, 10.35, 13.12], [2.38, 8.48, 13.12], [2.38, 12.23, 13.12], [1.0, 8.48, 13.12], [3.76, 12.23, 13.12], [3.07, 9.36, 13.93], [1.69, 13.1, 13.93], [4.07, 14.38, 15.11], [0.69, 10.63, 15.11], [2.38, 9.64, 15.92], [2.38, 13.38, 15.92], [0.0, 11.51, 15.92], [0.0, 7.76, 15.92], [3.38, 11.51, 15.92], [1.38, 7.76, 15.92], [0.69, 12.39, 16.74], [4.07, 8.64, 16.74], [1.69, 9.92, 17.91], [3.07, 13.66, 17.91], [-0.0, 12.67, 18.73], [-0.0, 8.92, 18.73], [2.38, 14.54, 18.73], [2.38, 10.8, 18.73], [1.0, 14.54, 18.73], [3.76, 10.8, 18.73], [3.07, 7.93, 19.54], [1.69, 11.67, 19.54], [4.08, 12.94, 20.77], [0.68, 9.21, 20.75], [2.35, 8.23, 21.46], [2.4, 11.95, 21.47], [4.75, 10.07, 21.55], [0.01, 13.81, 21.56], [3.38, 10.07, 21.59], [1.39, 13.81, 21.61], [0.68, 10.96, 22.36], [4.08, 14.71, 22.36], [1.7, 8.44, 23.53], [3.04, 12.17, 23.56], [0.06, 11.19, 24.26], [4.68, 7.43, 24.18], [2.42, 13.1, 24.37], [2.33, 9.35, 24.36], [1.04, 13.11, 24.54], [3.72, 9.33, 24.51], [3.18, 13.97, 25.11], [1.6, 10.18, 25.15], [1.57, 20.28, 6.78], [3.19, 16.53, 6.78], [4.68, 15.54, 7.62], [0.08, 19.28, 7.62], [2.42, 17.39, 7.48], [2.34, 21.13, 7.48], [1.03, 17.37, 7.42], [3.73, 21.12, 7.42], [3.04, 18.31, 8.33], [1.72, 22.06, 8.33], [4.08, 15.8, 9.55], [0.68, 19.55, 9.55], [2.41, 18.55, 10.31], [2.35, 22.3, 10.31], [4.75, 20.44, 10.35], [0.01, 16.69, 10.35], [3.38, 20.44, 10.32], [1.38, 16.7, 10.33], [0.68, 21.31, 11.14], [4.08, 17.57, 11.14], [1.69, 18.84, 12.31], [3.07, 15.09, 12.31], [-0.0, 21.59, 13.12], [-0.0, 17.84, 13.12], [2.38, 15.97, 13.12], [2.38, 19.72, 13.12], [1.0, 15.97, 13.12], [3.76, 19.72, 13.12], [3.07, 16.85, 13.93], [1.69, 20.59, 13.93], [4.07, 21.87, 15.11], [0.69, 18.12, 15.11], [2.38, 17.13, 15.92], [2.38, 20.87, 15.92], [-0.0, 19.0, 15.92], [-0.0, 15.26, 15.92], [3.38, 19.0, 15.92], [1.38, 15.26, 15.92], [0.69, 19.88, 16.74], [4.07, 16.13, 16.74], [1.69, 17.41, 17.91], [3.07, 21.15, 17.91], [-0.0, 20.16, 18.73], [-0.0, 16.41, 18.73], [2.38, 22.03, 18.73], [2.38, 18.29, 18.73], [1.0, 22.03, 18.73], [3.76, 18.29, 18.73], [3.07, 15.42, 19.54], [1.69, 19.16, 19.54], [4.09, 20.42, 20.75], [0.68, 16.69, 20.77], [2.37, 15.69, 21.47], [2.4, 19.45, 21.46], [4.75, 17.57, 21.55], [0.01, 21.32, 21.5], [3.38, 17.57, 21.6], [1.38, 21.32, 21.59], [0.68, 18.48, 22.34], [4.06, 22.24, 22.26], [1.72, 15.96, 23.57], [3.05, 19.77, 23.58], [0.07, 18.81, 24.21], [4.7, 15.0, 24.25], [2.43, 20.71, 24.38], [2.34, 16.9, 24.38], [1.03, 20.72, 24.48], [3.73, 16.92, 24.52], [3.17, 21.61, 25.09], [1.58, 17.78, 25.1], [0.0, 10.92, 36.42], [2.39, 8.67, 35.4], [0.0, 8.68, 34.05], [2.38, 10.92, 33.21], [0.02, 8.71, 30.74], [2.36, 10.93, 29.93], [4.74, 10.98, 28.55], [2.35, 13.22, 27.57], [0.0, 15.41, 36.42], [2.39, 13.16, 35.4], [0.0, 13.17, 34.05], [2.38, 15.41, 33.21], [4.76, 13.15, 30.77], [2.43, 15.39, 29.99], [0.05, 15.38, 28.58], [2.43, 17.6, 27.62], [0.0, 19.91, 36.42], [2.39, 17.66, 35.4], [0.0, 17.66, 34.05], [2.38, 19.91, 33.21], [0.02, 17.63, 30.79], [2.4, 19.87, 30.0], [0.02, 19.82, 28.63], [2.42, 22.03, 27.64], [0.0, 1.93, 36.42], [2.39, 22.15, 35.4], [0.0, 22.16, 34.05], [2.38, 1.93, 33.21], [0.0, 22.13, 30.8], [2.3, 1.94, 29.94], [4.68, 1.91, 28.71], [2.25, 4.21, 27.54], [0.0, 6.42, 36.42], [2.39, 4.17, 35.4], [0.0, 4.18, 34.05], [2.38, 6.42, 33.21], [4.73, 4.21, 30.77], [2.41, 6.47, 29.91], [0.04, 6.48, 28.62], [2.5, 8.78, 27.48]], "relaxed_positions_A": [[1.57, 5.29, 6.78], [3.19, 1.55, 6.78], [4.68, 0.56, 7.62], [0.08, 4.3, 7.62], [2.42, 2.4, 7.48], [2.34, 6.15, 7.48], [1.03, 2.39, 7.42], [3.73, 6.14, 7.42], [3.04, 3.33, 8.33], [1.72, 7.08, 8.33], [4.08, 0.82, 9.55], [0.68, 4.57, 9.55], [2.41, 3.57, 10.31], [2.35, 7.32, 10.31], [4.75, 5.46, 10.35], [0.01, 1.71, 10.35], [3.38, 5.46, 10.32], [1.38, 1.71, 10.33], [0.68, 6.33, 11.14], [4.08, 2.58, 11.14], [1.69, 3.86, 12.31], [3.07, 0.11, 12.31], [0.0, 6.61, 13.12], [0.0, 2.86, 13.12], [2.38, 0.99, 13.12], [2.38, 4.74, 13.12], [1.0, 0.99, 13.12], [3.76, 4.74, 13.12], [3.07, 1.87, 13.93], [1.69, 5.61, 13.93], [4.07, 6.89, 15.11], [0.69, 3.14, 15.11], [2.38, 2.15, 15.92], [2.38, 5.89, 15.92], [0.0, 4.02, 15.92], [0.0, 0.27, 15.92], [3.38, 4.02, 15.92], [1.38, 0.27, 15.92], [0.69, 4.9, 16.74], [4.07, 1.15, 16.74], [1.69, 2.43, 17.91], [3.07, 6.17, 17.91], [0.0, 5.18, 18.73], [0.0, 1.43, 18.73], [2.38, 7.05, 18.73], [2.38, 3.3, 18.73], [1.0, 7.05, 18.73], [3.76, 3.3, 18.73], [3.07, 0.44, 19.54], [1.69, 4.18, 19.54], [4.08, 5.48, 20.69], [0.69, 1.71, 20.69], [2.36, 0.72, 21.5], [2.41, 4.49, 21.49], [4.75, 2.59, 21.46], [0.01, 6.34, 21.51], [3.38, 2.59, 21.5], [1.38, 6.32, 21.51], [0.69, 3.49, 22.24], [4.09, 7.2, 22.33], [1.7, 1.06, 23.49], [3.07, 4.74, 23.47], [0.06, 3.72, 24.15], [4.72, 0.06, 24.19], [2.4, 5.63, 24.31], [2.36, 1.96, 24.31], [1.02, 5.59, 24.37], [3.75, 1.93, 24.35], [3.11, 6.47, 25.1], [1.66, 2.86, 25.04], [1.57, 12.78, 6.78], [3.19, 9.04, 6.78], [4.68, 8.05, 7.62], [0.08, 11.79, 7.62], [2.42, 9.89, 7.48], [2.34, 13.64, 7.48], [1.03, 9.88, 7.42], [3.73, 13.63, 7.42], [3.04, 10.82, 8.33], [1.72, 14.57, 8.33], [4.08, 8.31, 9.55], [0.68, 12.06, 9.55], [2.41, 11.06, 10.31], [2.35, 14.81, 10.31], [4.75, 12.95, 10.35], [0.01, 9.2, 10.35], [3.38, 12.95, 10.32], [1.38, 9.21, 10.33], [0.68, 13.82, 11.14], [4.08, 10.08, 11.14], [1.69, 11.35, 12.31], [3.07, 7.6, 12.31], [0.0, 14.1, 13.12], [0.0, 10.35, 13.12], [2.38, 8.48, 13.12], [2.38, 12.23, 13.12], [1.0, 8.48, 13.12], [3.76, 12.23, 13.12], [3.07, 9.36, 13.93], [1.69, 13.1, 13.93], [4.07, 14.38, 15.11], [0.69, 10.63, 15.11], [2.38, 9.64, 15.92], [2.38, 13.38, 15.92], [0.0, 11.51, 15.92], [0.0, 7.76, 15.92], [3.38, 11.51, 15.92], [1.38, 7.76, 15.92], [0.69, 12.39, 16.74], [4.07, 8.64, 16.74], [1.69, 9.92, 17.91], [3.07, 13.66, 17.91], [0.0, 12.67, 18.73], [0.0, 8.92, 18.73], [2.38, 14.54, 18.73], [2.38, 10.8, 18.73], [1.0, 14.54, 18.73], [3.76, 10.8, 18.73], [3.07, 7.93, 19.54], [1.69, 11.67, 19.54], [4.07, 12.95, 20.74], [0.69, 9.21, 20.72], [2.37, 8.21, 21.52], [2.38, 11.92, 21.55], [4.76, 10.07, 21.56], [-0.0, 13.81, 21.57], [3.38, 10.05, 21.55], [1.38, 13.79, 21.57], [0.68, 10.93, 22.38], [4.09, 14.7, 22.38], [1.71, 8.39, 23.49], [3.04, 12.14, 23.52], [0.02, 11.21, 24.44], [4.71, 7.42, 24.32], [2.42, 13.09, 24.3], [2.35, 9.32, 24.29], [1.04, 13.09, 24.49], [3.73, 9.3, 24.45], [3.17, 13.97, 25.01], [1.61, 10.16, 25.06], [1.57, 20.28, 6.78], [3.19, 16.53, 6.78], [4.68, 15.54, 7.62], [0.08, 19.28, 7.62], [2.42, 17.39, 7.48], [2.34, 21.13, 7.48], [1.03, 17.37, 7.42], [3.73, 21.12, 7.42], [3.04, 18.31, 8.33], [1.72, 22.06, 8.33], [4.08, 15.8, 9.55], [0.68, 19.55, 9.55], [2.41, 18.55, 10.31], [2.35, 22.3, 10.31], [4.75, 20.44, 10.35], [0.01, 16.69, 10.35], [3.38, 20.44, 10.32], [1.38, 16.7, 10.33], [0.68, 21.31, 11.14], [4.08, 17.57, 11.14], [1.69, 18.84, 12.31], [3.07, 15.09, 12.31], [0.0, 21.59, 13.12], [0.0, 17.84, 13.12], [2.38, 15.97, 13.12], [2.38, 19.72, 13.12], [1.0, 15.97, 13.12], [3.76, 19.72, 13.12], [3.07, 16.85, 13.93], [1.69, 20.59, 13.93], [4.07, 21.87, 15.11], [0.69, 18.12, 15.11], [2.38, 17.13, 15.92], [2.38, 20.87, 15.92], [0.0, 19.0, 15.92], [0.0, 15.26, 15.92], [3.38, 19.0, 15.92], [1.38, 15.26, 15.92], [0.69, 19.88, 16.74], [4.07, 16.13, 16.74], [1.69, 17.41, 17.91], [3.07, 21.15, 17.91], [0.0, 20.16, 18.73], [0.0, 16.41, 18.73], [2.38, 22.03, 18.73], [2.38, 18.29, 18.73], [1.0, 22.03, 18.73], [3.76, 18.29, 18.73], [3.07, 15.42, 19.54], [1.69, 19.16, 19.54], [4.07, 20.44, 20.71], [0.69, 16.7, 20.73], [2.39, 15.65, 21.55], [2.39, 19.41, 21.53], [4.76, 17.56, 21.54], [0.01, 21.32, 21.49], [3.38, 17.55, 21.56], [1.38, 21.31, 21.53], [0.67, 18.47, 22.34], [4.08, 22.23, 22.27], [1.73, 15.95, 23.51], [3.04, 19.76, 23.5], [0.02, 18.81, 24.32], [4.75, 15.03, 24.43], [2.4, 20.69, 24.3], [2.35, 16.9, 24.3], [1.02, 20.71, 24.39], [3.73, 16.93, 24.46], [3.14, 21.59, 25.0], [1.59, 17.79, 24.99], [0.01, 10.92, 36.27], [2.39, 8.67, 35.24], [0.01, 8.68, 33.9], [2.39, 10.92, 33.05], [0.02, 8.73, 30.55], [2.33, 10.93, 29.75], [4.7, 11.02, 28.15], [2.3, 13.22, 27.39], [0.01, 15.42, 36.27], [2.39, 13.17, 35.24], [0.01, 13.18, 33.9], [2.39, 15.42, 33.05], [4.75, 13.16, 30.55], [2.42, 15.38, 29.8], [0.04, 15.37, 28.17], [2.46, 17.56, 27.44], [0.01, 19.91, 36.27], [2.39, 17.66, 35.24], [0.01, 17.67, 33.9], [2.39, 19.91, 33.05], [0.02, 17.62, 30.59], [2.39, 19.87, 29.8], [0.01, 19.79, 28.29], [2.38, 22.02, 27.48], [0.01, 1.93, 36.27], [2.39, 22.16, 35.24], [0.01, 22.17, 33.9], [2.39, 1.93, 33.05], [-0.0, 22.14, 30.6], [2.34, 1.97, 29.71], [4.71, 1.9, 28.37], [2.31, 4.3, 27.33], [0.01, 6.43, 36.27], [2.39, 4.18, 35.24], [0.01, 4.19, 33.9], [2.39, 6.43, 33.05], [4.76, 4.21, 30.57], [2.44, 6.47, 29.74], [0.07, 6.56, 28.3], [2.48, 8.82, 27.31]], "largest_force_eV_per_A": 0.124}, "notes_on_the_results": {"warnings": ["Relaxation hadn't settled in the joined cell (0.12 eV/Å)."]}, "run_times": ["structure search with the learned potential PET-MAD and D3 (250 atoms): 560 s on 16 vCPUs (Intel Xeon).", "r²SCAN+rVV10 potentials and edges of a bulk crystal in our DFT code (10 atoms): 5 s on 16 vCPUs (AMD EPYC).", "HSE06 band edges of a bulk crystal in our DFT code (10 atoms): 11 s on 16 vCPUs (Intel Xeon).", "r²SCAN+rVV10 relaxation of a slab in our DFT code, 4 runs (40 to 250 atoms): 172 to 6,986 s each on 16 vCPUs (AMD EPYC).", "r²SCAN+rVV10 single point of a slab in our DFT code (250 atoms): 1,336 s on 60 vCPUs (AMD EPYC).", "r²SCAN+rVV10 relaxation of a slab in our DFT code (210 atoms): 191 s on 16 vCPUs (AMD EPYC).", "r²SCAN+rVV10 single point of a slab in our DFT code (210 atoms): 314 s on 16 vCPUs (AMD EPYC).", "r²SCAN+rVV10 single point of a slab in our DFT code (40 atoms): 138 s on 16 vCPUs (AMD EPYC)."]}